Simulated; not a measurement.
{"series": "Adsorption of the hydrogen halides on chlorinated monoclinic HfO₂(-111), with 2.3 terminal Cl and 6.9 bridging Cl per nm²", "what_changes": "the halogen", "about": "These values are gathered from the members' own records, and the series may have further members that aren't given here. A pair of members is compared in the methods that have both. The methods disagree on it if two put it in opposite orders, each by more than any stated margin, and it's otherwise too close to tell if one is within that margin. Signs are counted likewise. A percentage is null where the mean size is within the margin. Agreement between methods doesn't show that they're right.", "quantities": [{"quantity": "adsorption energy, in eV", "methods_and_checks": ["Plane-wave PAW DFT, with one adsorbate in a periodic slab's cell. A learned potential proposed the poses, r²SCAN+rVV10 relaxed the best, and the other functionals took its lowest structure, which they relaxed again on metals and left as it was elsewhere, so another form may be lower in them. Each value is for the lowest structure found in which the adsorbate stays whole, counted from the clean slab and the free adsorbate, and is negative for binding. A member that reacted in every start, or in effect in its lowest structure, is missing. Reactions weren't searched for and no barrier was calculated, so a member with no remark on a lower product may be only metastable too. Members can also differ in their cell, as each one's coverage shows, and unlike surfaces in their slab's thickness and in how fully they're ended."], "members": [{"member": "HF", "note": "0.8 per nm²; hydrogen-bonded; the search also met a lower product of a reaction, at -0.87 eV in r²SCAN+rVV10; its class is unchecked against measurements", "r²SCAN+rVV10": -0.38, "rev-vdW-DF2": -0.32, "RPBE-D3": -0.27, "HSE06-D3": -0.33, "ωB97M-V": -0.34}, {"member": "HCl", "note": "0.8 per nm²; hydrogen-bonded; its class is unchecked against measurements", "r²SCAN+rVV10": -0.28, "rev-vdW-DF2": -0.26, "RPBE-D3": -0.25, "HSE06-D3": -0.32, "ωB97M-V": -0.28}, {"member": "HBr", "note": "0.8 per nm²; hydrogen-bonded; its class is unchecked against measurements", "r²SCAN+rVV10": -0.28, "rev-vdW-DF2": -0.26, "RPBE-D3": -0.26, "HSE06-D3": -0.35, "ωB97M-V": -0.27}], "agreement": {"margin": 0.05, "all methods": {"on_each_member's_sign": {"agree": 3, "disagree": 0}, "on_each_pair's_order": {"agree": 0, "disagree": 0, "too_close_to_tell": 3}}, "rev-vdW-DF2 against r²SCAN+rVV10": {"on_each_member's_sign": {"agree": 3, "disagree": 0}, "on_each_pair's_order": {"agree": 2, "disagree": 0, "too_close_to_tell": 1}, "mean_difference": 0.0333, "mean_absolute_difference_as_percent_of_the_mean_size": 10.6, "mean_absolute_difference_in_changes_between_members_as_percent_of_their_mean_size": 40.0}, "RPBE-D3 against r²SCAN+rVV10": {"on_each_member's_sign": {"agree": 3, "disagree": 0}, "on_each_pair's_order": {"agree": 0, "disagree": 0, "too_close_to_tell": 3}, "mean_difference": 0.0533, "mean_absolute_difference_as_percent_of_the_mean_size": 17.0, "mean_absolute_difference_in_changes_between_members_as_percent_of_their_mean_size": 90.0}, "HSE06-D3 against r²SCAN+rVV10": {"on_each_member's_sign": {"agree": 3, "disagree": 0}, "on_each_pair's_order": {"agree": 0, "disagree": 0, "too_close_to_tell": 3}, "mean_difference": -0.02, "mean_absolute_difference_as_percent_of_the_mean_size": 17.0, "mean_absolute_difference_in_changes_between_members_as_percent_of_their_mean_size": 120.0}, "ωB97M-V against r²SCAN+rVV10": {"on_each_member's_sign": {"agree": 3, "disagree": 0}, "on_each_pair's_order": {"agree": 2, "disagree": 0, "too_close_to_tell": 1}, "mean_difference": 0.0167, "mean_absolute_difference_as_percent_of_the_mean_size": 5.3, "mean_absolute_difference_in_changes_between_members_as_percent_of_their_mean_size": 40.0}}}]}